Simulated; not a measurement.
{"formula": "Pt3Zn10", "space_group": "Cm", "property": "plasma frequency and Fermi velocity", "method": {"name": "r²SCAN", "program": "The DFT code and BoltzTraP2 26.3.1", "known_error": "In our tests on 28 metals, its plasma frequencies missed the measured ones by 13% in the median and were mostly too high, most of all in the magnets Fe and FeSn, at 1.7 and 2.6 times the measured."}, "notes": ["BoltzTraP2 interpolated the bands from 1208 irreducible k-points. The sums over the Fermi surface are at 300 K, without spin–orbit coupling. The plasma frequency is Drude's, unscreened. All electrons are taken to have one mean free path λ, which isn't calculated. Correlations that make electrons heavier are left out."], "values": {"plasma_frequency_eV": 3.76, "rms_fermi_velocity_1e5_m_per_s": 5.78, "resistivity_times_mean_free_path_1e-16_ohm_m2": 21.8, "lowest_plasma_frequency_eV": 3.46, "highest_plasma_frequency_eV": 4.24, "resistivity_times_mean_free_path_along_best_axis_1e-16_ohm_m2": 17.8, "resistivity_times_mean_free_path_along_worst_axis_1e-16_ohm_m2": 24.7}, "structure": {"cell": {"a": 9.048, "b": 12.83, "c": 7.797, "beta": 124.63}, "sites": [["Pt", "2a", 0, 0, 0], ["Pt", "2a", 0.3705, 0, 0.6811], ["Pt", "4b", 0.0561, 0.3283, 0.3686], ["Pt", "4b", 0.1888, 0.1844, 0.9767], ["Zn", "2a", 0.012, 0, 0.359], ["Zn", "2a", 0.1211, 0, 0.7588], ["Zn", "2a", 0.3635, 0, 0.1536], ["Zn", "2a", 0.6142, 0, 0.593], ["Zn", "2a", 0.7142, 0, 0.9873], ["Zn", "2a", 0.72, 0, 0.336], ["Zn", "4b", 0.0359, 0.3234, 0.6987], ["Zn", "4b", 0.1793, 0.1717, 0.619], ["Zn", "4b", 0.2534, 0.1113, 0.3394], ["Zn", "4b", 0.314, 0.31, 0.3095], ["Zn", "4b", 0.369, 0.3659, 0.6874], ["Zn", "4b", 0.4325, 0.318, 0.0663], ["Zn", "4b", 0.4865, 0.1312, 0.992]], "relaxed_in": "r²SCAN", "starting_structure": "a guess, made by putting other elements into another crystal's structure, and relaxing or resizing it with learned potentials"}, "ground_state": {"method": "r²SCAN", "program": "dft", "energy_above_hull_meV_per_atom": 8, "magnetic_order": "none"}, "notes_on_the_results": {"notes": ["The plasma frequency is 4.24 eV at 12° from c, 3.53 along b and 3.46 at 12° from the normal to the bc plane, with a root mean square of 3.76. On their own k-mesh, these sums have 0.23 states per eV and atom at the Fermi level.", "The resistivity times λ is 17.8 × 10⁻¹⁶ Ω m² at 13° from c, 24.3 along b and 24.7 at 13° from the normal to the bc plane, with a harmonic mean of 21.8."]}, "run_times": {"this_property": ["r²SCAN single point with band energies, 8 runs (26 atoms, 108 k-points): from 43 s (bands at 63 k-points) to 4.8 min (bands at 320 k-points) on 16 vCPUs (Intel Xeon), summing to 27 min.", "BoltzTraP2, band interpolation and Boltzmann transport, 4 runs (26 atoms, 7 bands): from 5 s (63 irreducible k-points) to 10 s (1,208 irreducible k-points) on 4 vCPUs, summing to 28 s.", "Together these used 7.3 vCPU-hours."]}}